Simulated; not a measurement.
{"formula": "CsS2AtO8", "space_group": "C2/m", "property": "band gap", "method": {"name": "HSE06, without phonons or spin–orbit coupling, but for the values that name the coupling", "program": "dft", "known_error": "In our tests on 150 semiconductors to which it gave 1 to 4 eV, HSE06 missed the measured gap by 0.3 eV on average, and was up to about 1 eV too narrow in ionic ones."}, "notes": ["HSE06's band edges were sought on its k-mesh, at points where the ground state's bands lie at or near their edges, and where its own levels pointed to a narrower gap. So a place that symmetry doesn't fix is usually taken from those bands, and is only rough.", "The change that spin–orbit coupling makes to the gap is from HSE06 made self-consistent with it.", "In our tests on 16 gaps under 4 eV, HSE06 with the coupling was 0.2 eV narrower than measured on average, and it can be 1 eV narrower in an ionic crystal.", "Coordinates of k are in the reciprocal axes of the conventional cell.", "The remaining notes are on the crystal's structure and ground state.", "Nearly all the compounds of At from which the hull is built are copies of like elements' compounds, so a missing competing phase is likelier than usual.", "Spin–orbit coupling, left out unless a result names it, is strong in At. In our r²SCAN tests it raised four astatides' formation energies by 0.2 eV per At atom, lowered KAtF₄'s by as much, and narrowed the astatides' gaps by up to 0.9 eV."], "structure": {"cell": {"a": 10.021, "b": 5.338, "c": 9.313, "beta": 113.29}, "sites": [["Cs", "2a", 0, 0, 0], ["S", "4i", 0.4048, 0, 0.2595], ["At", "2c", 0, 0, 0.5], ["O", "4i", 0.2903, 0, 0.3161], ["O", "4i", 0.3622, 0, 0.0919], ["O", "8j", 0.0066, 0.2749, 0.3251]], "relaxed_in": "r²SCAN", "starting_structure": "a guess, made by putting other elements into another crystal's structure, with its cell estimated from like compounds, by learned potentials and a fit to DFT's volumes"}, "values": {"band_gap_eV": 3.96, "gap_type": "indirect", "valence_top_at": "near k = (0, 0.58, 0)", "conduction_bottom_at": "zone-boundary point k = (0, 0, 0.5)", "least_direct_gap_eV": 4.13, "least_direct_gap_at": "near k = (0.03, 0.52, −0.01)", "band_gap_with_spin_orbit_eV": 4.04, "least_direct_gap_with_spin_orbit_eV": 4.24}, "ground_state": {"method": "r²SCAN", "program": "dft", "energy_above_hull_meV_per_atom": 0, "band_gap_eV": 3.03, "band_gap_with_spin_orbit_eV": 3.01, "magnetic_order": "none"}, "run_times": {"this_property": ["HSE06 single point with band energies, 2 runs (12 atoms): 12 s (15 k-points, bands at 3 k-points) and 26 s (24 k-points, bands at 6 k-points) on 16 vCPUs (Intel Xeon).", "HSE06+SOC single point with band energies (12 atoms, 15 k-points, bands at 3 k-points): 3.6 min on 16 vCPUs (Intel Xeon).", "Together these used 68 vCPU-minutes."]}}